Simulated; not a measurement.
{"material": "Pa-3 SrN₂O₆(110) on P31c Si₃N₄(10-10)", "family": "junctions of semiconductors and insulators", "design": {"substrate": "Si3N4 P31c", "film": "SrN2O6", "fit": 1}, "method": "One abrupt interface between two stoichiometric slabs in vacuum, at 0 K, with the film strained to the substrate. Indices are on the axes of each space group's standard setting. Each crystal was relaxed beforehand in r²SCAN+rVV10 in VASP. The learned potential PET-MAD ranked its faces and endings, and with D3 chose the arrangement, and but for magnetic metals and some other magnets set the film's thinning and inner displacements and each slab's far face, which DFT holds as they are. r²SCAN+rVV10 in our DFT code (PAW, 480 eV, dipole correction) relaxed up to 6 Å on each side of the interface, and the same atoms of each slab alone, for up to three pairs of endings. The values are those of the pair with the highest work of separation less the cost of its two cuts, which is the potential's less what the bare slabs gain in DFT. Band edges are those of the unstrained bulk crystals in HSE06, plus any spin–orbit shift from r²SCAN in VASP, lined up by the atoms' potentials in each slab's middle, and followed to the interface along any field there.", "check_against_measurements": {"summary": "The valence offsets were compared with published measurements on 103 pairs, whatever face was measured, and the conduction offsets on 40, many of them derived from measured gaps. They were 0.91 and 0.93 eV off (root mean square). Half of the valence offsets were within 0.38 eV, but 19 missed by over 1 eV, and the worst by 3.9 eV. Sorted afterwards, those with a face that is said to be made neutral by a partly filled plane, or with a warning of a field, did no better than predicting no change, and those with a gap of over 6 eV were about 1.2 eV off. The work and the dipole are unchecked. About a fifth of the library was added after this comparison: most of its magnets, ordered alloys and semimetals, every crystal of over 24 atoms, and those with Pr, Nd or a noble gas.", "properties": {"valence offset": {"bar": "missed, with a mean error in a change of 0.92 eV, against a bar of 0.35 and 1.76 for predicting no change", "least_change_taken_as_resolved": "0.95 eV"}, "conduction offset": {"bar": "missed, with a mean error in a change of 0.70 eV, against a bar of 0.35 and 1.42 for predicting no change", "least_change_taken_as_resolved": "0.95 eV"}}}, "warnings": ["Only those faces of Si₃N₄ that have small cells were tried, so it may have one of lower energy.", "Only those faces of SrN₂O₆ that have small cells were tried, so it may have one of lower energy.", "Nothing tests how far the two crystals would react in time, or whether this interface could be grown. Other faces, endings or oxygen contents can give very different values."], "caution": "Some of these results are doubtful; see the notes after them.", "substrate": {"formula": "Si3N4", "space_group": "P31c", "lattice_lengths_A": [7.744, 7.744, 5.614], "face": "(10-10)", "cells_in_the_ending": 1, "outer_planes_before_relaxing": "Si, SiN at 0.7 Å, N₄ at 1.2 Å, Si at 1.7 Å (the cut goes through a plane of Si₂, and leaves it partly filled, with Si)", "on_the_relaxed_bare_face": "each element's outermost atom lies at a depth of 0.0 Å for Si and 0.1 Å for N", "hse06_gap_eV": 6.14, "r2scan_rvv10_gap_without_spin_orbit_coupling_eV": 5.31, "spin_orbit_coupling_included": false, "bare_ionisation_energy_eV": 6.67, "bare_electron_affinity_eV": 0.52}, "film": {"formula": "SrN2O6", "space_group": "Pa-3", "lattice_lengths_A": [7.684, 7.684, 7.684], "face": "(110)", "cells_in_the_ending": 1, "outer_planes_before_relaxing": "O₃, NO at 0.4 Å, Sr₂N₂O₂ at 1.4 Å, O₂ at 1.6 Å", "on_the_relaxed_bare_face": "each element's outermost atom lies at a depth of 0.0 Å for O, 0.5 Å for N and 1.9 Å for Sr", "note": "The lattice lengths are the unstrained crystal's, and the bare levels the strained film's.", "hse06_gap_eV": 5.78, "r2scan_rvv10_gap_without_spin_orbit_coupling_eV": 4.31, "spin_orbit_coupling_included": true, "bare_ionisation_energy_eV": 9.15, "bare_electron_affinity_eV": 3.37}, "fit": "1 cell of SrN₂O₆(110) on 2 of Si₃N₄(10-10), with [001] along [1-210], in 86.9 Å² and 294 atoms; the film is strained by +3.3% and +0.8% in the plane and −0.4% along its normal", "values": {"valence_offset_eV": -2.08, "conduction_offset_eV": -2.44, "work_of_separation_J_per_m2": 1.2, "shortest_distance_across_A": 1.7, "interface_dipole_eV": 0.4, "alignment": "staggered (type II), with the lower conduction edge in SrN₂O₆ and the higher valence edge in Si₃N₄"}, "standard_errors": {}, "definitions": {"valence_offset_eV": "The film's valence edge less the substrate's.", "conduction_offset_eV": "The film's conduction edge less the substrate's.", "work_of_separation_J_per_m2": "The energy to part the interface into two relaxed slabs, with the film still strained.", "shortest_distance_across_A": "The shortest distance between an atom of the substrate and one of the film.", "interface_dipole_eV": "How far joining raises the film's levels against the substrate's, from where a common vacuum level puts them."}, "search": ["the learned potential PET-MAD, with D3's dispersion, relaxed 64 placings of 2 pairs of endings, and has a work of separation of 1.34 J/m² for this one", "Si₃N₄ ends, before relaxing and in one cell of its face, in Si, SiN at 0.7 Å, N₄ at 1.2 Å, Si at 1.7 Å (the cut goes through a plane of Si₂, and leaves it partly filled, with Si)", "SrN₂O₆ ends, before relaxing and in one cell of its face, in O₃, NO at 0.4 Å, Sr₂N₂O₂ at 1.4 Å, O₂ at 1.6 Å"], "other_endings": ["in the same DFT with Si₃N₄ ending in N₂, Si₂N at 0.5 Å, Si at 1.1 Å, Si at 1.7 Å (the cut goes through a plane of N₄, and leaves it partly filled, with N₂), which ranks 0.44 J/m² behind: valence offset −2.02 eV, conduction offset −2.39 eV, dipole −1.31 eV and work of separation 0.99 J/m², with a bare ionisation energy of 8.44 eV for Si₃N₄ and O–Si nearest across (its joined cell's furthest atom, of O, moved 2.23 Å; less sure, for a rearranged joined cell, a rearranged bare slab and a slab that may have changed form)"], "bonding": "shortest distance across 1.70 Å (O–Si, the film's atom first); contacts within 1.17 times their covalent radii and 0.7 Å of both atoms' shortest: O–Si 2.3 per nm² at 1.70–1.72 Å, Sr–N 4.6 per nm² at 2.50–2.89 Å", "structure": {"cell_A": [[0.0, 7.744, 0.0], [-11.227, 0.0, 0.0], [0.0, 0.0, 53.76]], "symbols": "Si Si N N N N N Si Si Si Si N N N N N N Si Si Si Si N N N N N Si Si Si Si N N N N N Si Si Si Si N N N N N N Si Si Si Si N N N N N Si Si Si Si N N N N N Si Si Si Si N N N N N N Si Si Si Si N N N N N Si Si Si Si N N N N N Si Si Si Si N N N N N N Si Si Si Si N N N N N Si Si Si Si N N N N N Si Si Si Si N N N N N N Si Si Si Si N N N N N Si Si Si Si N N N N N Si Si Si Si N N N N N N Si Si Si Si N N N N N Si Si O O O O N O O Sr Sr N N O O N O O O O O O O O N O O Sr Sr N N O O N O O O O O O O O N O O Sr Sr N N O O N O O O O O O O O N O O Sr Sr N N O O N O O O O O O O O N O O Sr Sr N N O O N O O O O O O O O N O O Sr Sr N N O O N O O O O O O O O N O O Sr Sr N N O O N O O O O", "substrate_atoms": 168, "positions_from_the_learned_potential_A": [[-0.04, 0.75, 7.11], [-2.97, 2.34, 7.74], [-4.02, 1.05, 7.26], [-1.34, 1.63, 7.59], [-3.43, 3.83, 7.39], [-5.53, 6.88, 7.61], [-2.66, 6.31, 7.96], [-3.93, 7.31, 8.22], [-1.16, 6.42, 8.73], [-1.21, 1.58, 9.4], [-2.96, 4.72, 8.71], [-1.27, 4.86, 9.4], [-2.72, 2.3, 9.56], [-4.03, 7.73, 9.89], [-1.15, 7.7, 9.9], [-5.45, 2.43, 9.89], [-4.15, 4.97, 10.02], [-0.03, 4.11, 10.33], [-4.01, 1.61, 10.42], [-4.0, 6.41, 10.97], [-1.17, 7.4, 11.57], [-5.39, 6.51, 11.99], [-2.6, 6.5, 11.97], [-0.32, 3.87, 12.06], [-4.08, 1.69, 12.14], [-1.28, 1.16, 12.44], [-0.0, 2.3, 12.71], [-0.0, 5.22, 13.1], [-2.81, 1.35, 13.26], [-2.81, 6.17, 13.65], [-4.08, 5.03, 13.92], [-1.28, 5.56, 14.22], [-3.12, 7.74, 14.3], [-5.4, 2.66, 14.4], [-2.59, 2.63, 14.42], [-3.97, 3.56, 14.83], [-1.17, 2.56, 15.41], [-1.17, 5.5, 15.96], [-2.81, 0.22, 15.98], [-1.28, 1.03, 16.23], [-2.59, 6.32, 16.51], [-3.97, 3.87, 16.53], [-1.16, 3.87, 16.53], [-5.4, 6.32, 16.56], [-4.08, 1.03, 16.84], [-0.0, 0.22, 17.08], [-3.97, 5.5, 17.11], [-3.97, 2.56, 17.66], [-1.17, 3.56, 18.23], [-5.4, 2.63, 18.65], [-2.59, 2.66, 18.67], [-0.32, 0.0, 18.77], [-4.08, 5.56, 18.85], [-1.28, 5.03, 19.15], [-0.0, 6.17, 19.42], [-0.0, 1.35, 19.8], [-2.81, 5.22, 19.97], [-2.81, 2.3, 20.35], [-4.08, 1.16, 20.62], [-1.25, 1.73, 20.93], [-3.12, 3.88, 21.02], [-5.4, 6.5, 21.1], [-2.58, 6.51, 21.07], [-3.97, 7.4, 21.5], [-1.18, 6.42, 22.09], [-1.17, 1.65, 22.67], [-2.82, 4.11, 22.74], [-1.32, 4.97, 23.04], [-2.63, 2.44, 23.17], [-3.97, 7.7, 23.17], [-1.21, 0.01, 23.16], [-5.51, 2.35, 23.51], [-4.06, 4.88, 23.67], [-0.13, 4.66, 24.33], [-3.98, 1.58, 23.7], [-3.97, 6.44, 24.37], [-1.17, 7.34, 24.82], [-5.51, 6.31, 25.12], [-2.71, 6.83, 25.46], [-0.55, 3.81, 25.73], [-4.11, 1.57, 25.44], [-1.25, 1.02, 25.83], [-0.14, 2.25, 25.41], [-2.9, 0.67, 26.18], [-5.66, 0.75, 7.11], [-8.59, 2.34, 7.74], [-9.63, 1.05, 7.26], [-6.95, 1.63, 7.59], [-9.04, 3.83, 7.39], [-11.15, 6.88, 7.61], [-8.28, 6.31, 7.96], [-9.55, 7.31, 8.22], [-6.77, 6.42, 8.73], [-6.82, 1.58, 9.4], [-8.57, 4.72, 8.71], [-6.88, 4.86, 9.4], [-8.33, 2.3, 9.56], [-9.64, 7.73, 9.89], [-6.77, 7.7, 9.9], [-11.06, 2.43, 9.89], [-9.76, 4.97, 10.02], [-5.64, 4.11, 10.33], [-9.63, 1.61, 10.42], [-9.61, 6.41, 10.97], [-6.79, 7.4, 11.57], [-11.0, 6.51, 11.99], [-8.21, 6.5, 11.97], [-5.93, 3.87, 12.06], [-9.7, 1.69, 12.14], [-6.89, 1.16, 12.44], [-5.61, 2.3, 12.71], [-5.61, 5.22, 13.1], [-8.42, 1.35, 13.26], [-8.42, 6.17, 13.65], [-9.7, 5.03, 13.92], [-6.89, 5.56, 14.22], [-8.74, 7.74, 14.3], [-11.01, 2.66, 14.4], [-8.2, 2.63, 14.42], [-9.59, 3.56, 14.83], [-6.78, 2.56, 15.41], [-6.78, 5.5, 15.96], [-8.42, 0.22, 15.98], [-6.89, 1.03, 16.23], [-8.2, 6.32, 16.51], [-9.58, 3.87, 16.53], [-6.78, 3.87, 16.53], [-11.01, 6.32, 16.56], [-9.7, 1.03, 16.84], [-5.61, 0.22, 17.08], [-9.59, 5.5, 17.11], [-9.59, 2.56, 17.66], [-6.78, 3.56, 18.23], [-11.01, 2.63, 18.65], [-8.2, 2.66, 18.67], [-5.93, 0.0, 18.77], [-9.7, 5.56, 18.85], [-6.89, 5.03, 19.15], [-5.61, 6.17, 19.42], [-5.61, 1.35, 19.8], [-8.42, 5.22, 19.97], [-8.42, 2.3, 20.35], [-9.7, 1.16, 20.62], [-6.87, 1.74, 20.92], [-8.73, 3.88, 21.03], [-11.01, 6.51, 21.09], [-8.2, 6.51, 21.08], [-9.59, 7.41, 21.51], [-6.8, 6.41, 22.1], [-6.8, 1.64, 22.65], [-8.46, 4.1, 22.75], [-6.95, 4.97, 23.06], [-8.25, 2.44, 23.19], [-9.58, 7.71, 23.18], [-6.83, 0.01, 23.15], [-11.13, 2.34, 23.57], [-9.69, 4.86, 23.68], [-5.72, 4.68, 24.32], [-9.6, 1.58, 23.76], [-9.59, 6.44, 24.38], [-6.79, 7.35, 24.82], [-11.14, 6.28, 25.11], [-8.33, 6.85, 25.47], [-6.07, 3.81, 25.72], [-9.73, 1.59, 25.51], [-6.85, 1.06, 25.77], [-5.73, 2.26, 25.34], [-8.48, 0.7, 26.2], [-7.6, 5.76, 46.63], [-9.77, 5.61, 46.65], [-10.56, 0.91, 45.78], [-1.47, 4.38, 45.81], [-8.72, 5.93, 46.1], [-8.76, 6.47, 44.94], [-2.65, 2.86, 44.8], [-0.27, 6.45, 44.75], [-6.22, 6.51, 44.59], [-2.03, 3.93, 44.8], [-10.06, 1.39, 44.76], [-9.3, 2.36, 44.77], [-3.62, 6.89, 45.11], [-3.4, 7.72, 44.2], [-10.34, 0.84, 43.63], [-1.95, 4.59, 43.7], [-5.05, 4.39, 43.64], [-7.2, 4.25, 43.48], [-2.25, 0.23, 43.82], [-4.38, 0.58, 43.67], [-7.42, 0.63, 43.21], [-10.26, 4.73, 43.13], [-6.07, 3.82, 43.16], [-5.94, 2.86, 42.4], [-0.05, 6.33, 42.08], [-9.02, 2.63, 42.14], [-3.26, 2.69, 42.23], [-7.14, 0.14, 42.09], [-10.63, 5.25, 42.06], [-6.47, 6.81, 42.03], [-0.65, 2.43, 41.87], [-0.6, 1.42, 41.14], [-7.51, 0.7, 41.05], [-10.36, 4.72, 40.96], [-2.27, 4.86, 40.91], [-4.42, 4.98, 40.77], [-10.73, 1.06, 40.65], [-1.64, 0.77, 40.9], [-4.68, 0.92, 40.51], [-7.47, 4.38, 40.49], [-3.28, 5.36, 40.39], [-3.18, 6.21, 39.48], [-8.68, 2.9, 39.45], [-6.09, 6.5, 39.42], [-0.47, 6.5, 39.41], [-7.88, 3.87, 39.42], [-4.29, 1.38, 39.41], [-3.5, 2.36, 39.39], [-8.99, 6.79, 39.35], [-8.88, 7.64, 38.44], [-4.7, 0.88, 38.34], [-7.5, 4.34, 38.32], [-10.6, 4.5, 38.01], [-1.47, 4.0, 38.38], [-7.8, 0.49, 38.21], [-9.88, 0.17, 37.75], [-1.75, 0.53, 37.86], [-4.75, 4.64, 37.76], [-0.4, 3.82, 37.74], [-0.39, 2.95, 36.84], [-5.47, 6.41, 36.75], [-3.28, 2.63, 36.71], [-8.89, 2.62, 36.71], [-1.56, 0.02, 36.73], [-5.0, 5.24, 36.69], [-1.1, 6.59, 36.67], [-6.17, 2.3, 36.58], [-6.15, 1.43, 35.69], [-1.81, 0.61, 35.66], [-4.81, 4.72, 35.56], [-7.91, 5.08, 35.68], [-9.99, 4.77, 35.21], [-5.09, 1.25, 35.05], [-7.18, 0.76, 35.42], [-10.29, 0.92, 35.1], [-1.86, 4.38, 35.08], [-8.9, 5.36, 34.98], [-8.79, 6.21, 34.07], [-3.06, 2.9, 34.04], [-0.48, 6.5, 34.01], [-6.09, 6.5, 34.0], [-2.27, 3.87, 34.01], [-9.91, 1.38, 34.0], [-9.12, 2.36, 33.98], [-3.38, 6.79, 33.94], [-3.27, 7.64, 33.03], [-10.31, 0.88, 32.93], [-1.88, 4.33, 32.91], [-4.98, 4.5, 32.52], [-7.14, 4.35, 32.69], [-2.14, 0.33, 32.69], [-4.3, 0.34, 32.47], [-7.19, 7.55, 31.87], [-10.1, 4.29, 31.74], [-6.05, 3.87, 32.33], [-6.01, 2.75, 31.77], [-0.13, 6.04, 31.55], [-8.7, 2.23, 31.22], [-3.32, 2.63, 31.51], [-6.72, 7.52, 30.7], [-10.81, 5.05, 31.03], [-6.12, 6.51, 30.28], [-1.12, 1.93, 30.42], [-0.55, 0.91, 29.95], [-6.88, 0.78, 29.97], [-10.94, 4.82, 29.82], [-2.6, 4.53, 29.73], [-4.7, 4.08, 29.48], [-10.56, 0.75, 30.15], [-1.2, 0.08, 29.28], [-4.02, 1.08, 29.61], [-7.82, 3.64, 29.12], [-3.65, 4.61, 29.06], [-3.64, 5.19, 27.95], [-9.71, 2.81, 28.47], [-6.34, 5.28, 27.74], [-0.92, 5.34, 27.73], [-8.81, 3.62, 28.3], [-3.51, 1.25, 28.54], [-2.99, 2.26, 28.09], [-8.79, 6.54, 29.23], [-9.23, 7.2, 28.32], [-3.49, 0.18, 27.71], [-8.82, 4.45, 27.36], [-8.4, 0.46, 27.87], [-10.27, 7.07, 27.72]], "relaxed_positions_A": [[-0.04, 0.75, 7.11], [-2.97, 2.34, 7.74], [-4.02, 1.05, 7.26], [-1.34, 1.63, 7.59], [-3.43, 3.83, 7.39], [-5.53, 6.88, 7.61], [-2.66, 6.31, 7.96], [-3.93, 7.31, 8.22], [-1.16, 6.42, 8.73], [-1.21, 1.58, 9.4], [-2.96, 4.72, 8.71], [-1.27, 4.86, 9.4], [-2.72, 2.3, 9.56], [-4.03, 7.73, 9.89], [-1.15, 7.7, 9.9], [-5.45, 2.43, 9.89], [-4.15, 4.97, 10.02], [-0.03, 4.11, 10.33], [-4.01, 1.61, 10.42], [-4.0, 6.41, 10.97], [-1.17, 7.4, 11.57], [-5.39, 6.51, 11.99], [-2.6, 6.5, 11.97], [-0.32, 3.87, 12.06], [-4.08, 1.69, 12.14], [-1.28, 1.16, 12.44], [-0.0, 2.3, 12.71], [-0.0, 5.22, 13.1], [-2.81, 1.35, 13.26], [-2.81, 6.17, 13.65], [-4.08, 5.03, 13.92], [-1.28, 5.56, 14.22], [-3.12, 7.74, 14.3], [-5.4, 2.66, 14.4], [-2.59, 2.63, 14.42], [-3.97, 3.56, 14.83], [-1.17, 2.56, 15.41], [-1.17, 5.5, 15.96], [-2.81, 0.22, 15.98], [-1.28, 1.03, 16.23], [-2.59, 6.32, 16.51], [-3.97, 3.87, 16.53], [-1.16, 3.87, 16.53], [-5.4, 6.32, 16.56], [-4.08, 1.03, 16.84], [-0.0, 0.22, 17.08], [-3.97, 5.5, 17.11], [-3.97, 2.56, 17.66], [-1.17, 3.56, 18.23], [-5.4, 2.63, 18.65], [-2.59, 2.66, 18.67], [-0.32, 0.0, 18.77], [-4.08, 5.56, 18.85], [-1.28, 5.03, 19.15], [-0.0, 6.17, 19.42], [-0.0, 1.35, 19.8], [-2.81, 5.22, 19.97], [-2.81, 2.3, 20.35], [-4.08, 1.16, 20.62], [-1.25, 1.73, 20.94], [-3.11, 3.88, 21.03], [-5.4, 6.5, 21.1], [-2.58, 6.51, 21.09], [-3.98, 7.4, 21.51], [-1.19, 6.42, 22.1], [-1.18, 1.65, 22.67], [-2.84, 4.11, 22.75], [-1.34, 4.97, 23.06], [-2.63, 2.45, 23.18], [-3.97, 7.71, 23.18], [-1.21, 0.01, 23.17], [-5.51, 2.35, 23.54], [-4.07, 4.88, 23.67], [-0.13, 4.65, 24.33], [-3.98, 1.59, 23.72], [-3.97, 6.45, 24.37], [-1.16, 7.34, 24.84], [-5.51, 6.31, 25.14], [-2.71, 6.83, 25.47], [-0.55, 3.8, 25.74], [-4.11, 1.58, 25.47], [-1.25, 1.02, 25.86], [-0.14, 2.25, 25.42], [-2.9, 0.67, 26.18], [-5.66, 0.75, 7.11], [-8.59, 2.34, 7.74], [-9.63, 1.05, 7.26], [-6.95, 1.63, 7.59], [-9.04, 3.83, 7.39], [-11.15, 6.88, 7.61], [-8.28, 6.31, 7.96], [-9.55, 7.31, 8.22], [-6.77, 6.42, 8.73], [-6.82, 1.58, 9.4], [-8.57, 4.72, 8.71], [-6.88, 4.86, 9.4], [-8.33, 2.3, 9.56], [-9.64, 7.73, 9.89], [-6.77, 7.7, 9.9], [-11.06, 2.43, 9.89], [-9.76, 4.97, 10.02], [-5.64, 4.11, 10.33], [-9.63, 1.61, 10.42], [-9.61, 6.41, 10.97], [-6.79, 7.4, 11.57], [-11.0, 6.51, 11.99], [-8.21, 6.5, 11.97], [-5.93, 3.87, 12.06], [-9.7, 1.69, 12.14], [-6.89, 1.16, 12.44], [-5.61, 2.3, 12.71], [-5.61, 5.22, 13.1], [-8.42, 1.35, 13.26], [-8.42, 6.17, 13.65], [-9.7, 5.03, 13.92], [-6.89, 5.56, 14.22], [-8.74, 7.74, 14.3], [-11.01, 2.66, 14.4], [-8.2, 2.63, 14.42], [-9.59, 3.56, 14.83], [-6.78, 2.56, 15.41], [-6.78, 5.5, 15.96], [-8.42, 0.22, 15.98], [-6.89, 1.03, 16.23], [-8.2, 6.32, 16.51], [-9.58, 3.87, 16.53], [-6.78, 3.87, 16.53], [-11.01, 6.32, 16.56], [-9.7, 1.03, 16.84], [-5.61, 0.22, 17.08], [-9.59, 5.5, 17.11], [-9.59, 2.56, 17.66], [-6.78, 3.56, 18.23], [-11.01, 2.63, 18.65], [-8.2, 2.66, 18.67], [-5.93, 0.0, 18.77], [-9.7, 5.56, 18.85], [-6.89, 5.03, 19.15], [-5.61, 6.17, 19.42], [-5.61, 1.35, 19.8], [-8.42, 5.22, 19.97], [-8.42, 2.3, 20.35], [-9.7, 1.16, 20.62], [-6.87, 1.73, 20.94], [-8.72, 3.88, 21.04], [-11.01, 6.51, 21.1], [-8.2, 6.51, 21.09], [-9.59, 7.41, 21.52], [-6.8, 6.42, 22.1], [-6.81, 1.65, 22.66], [-8.45, 4.1, 22.76], [-6.96, 4.98, 23.08], [-8.25, 2.44, 23.2], [-9.58, 7.71, 23.2], [-6.82, 0.01, 23.16], [-11.13, 2.34, 23.59], [-9.69, 4.87, 23.69], [-5.73, 4.67, 24.33], [-9.59, 1.58, 23.76], [-9.59, 6.44, 24.39], [-6.78, 7.35, 24.82], [-11.13, 6.28, 25.13], [-8.32, 6.85, 25.48], [-6.07, 3.82, 25.75], [-9.73, 1.58, 25.52], [-6.85, 1.05, 25.8], [-5.73, 2.26, 25.36], [-8.48, 0.7, 26.21], [-7.58, 5.81, 46.57], [-9.76, 5.66, 46.58], [-10.54, 0.96, 45.72], [-1.46, 4.43, 45.75], [-8.7, 5.98, 46.04], [-8.74, 6.52, 44.88], [-2.63, 2.91, 44.74], [-0.25, 6.5, 44.69], [-6.2, 6.56, 44.53], [-2.01, 3.99, 44.74], [-10.05, 1.44, 44.69], [-9.28, 2.41, 44.7], [-3.6, 6.94, 45.05], [-3.38, 7.77, 44.14], [-10.32, 0.89, 43.57], [-1.93, 4.64, 43.64], [-5.03, 4.44, 43.58], [-7.18, 4.3, 43.42], [-2.23, 0.28, 43.76], [-4.36, 0.63, 43.61], [-7.4, 0.68, 43.15], [-10.24, 4.78, 43.07], [-6.05, 3.87, 43.1], [-5.92, 2.91, 42.34], [-0.03, 6.38, 42.02], [-9.0, 2.68, 42.08], [-3.24, 2.74, 42.17], [-7.12, 0.19, 42.03], [-10.62, 5.31, 42.0], [-6.46, 6.87, 41.97], [-0.63, 2.48, 41.81], [-0.58, 1.47, 41.08], [-7.49, 0.75, 40.99], [-10.34, 4.77, 40.9], [-2.25, 4.91, 40.84], [-4.4, 5.03, 40.71], [-10.71, 1.11, 40.59], [-1.62, 0.82, 40.83], [-4.66, 0.97, 40.45], [-7.46, 4.43, 40.43], [-3.27, 5.41, 40.33], [-3.16, 6.26, 39.42], [-8.66, 2.95, 39.39], [-6.07, 6.55, 39.36], [-0.45, 6.55, 39.35], [-7.86, 3.93, 39.36], [-4.28, 1.43, 39.35], [-3.48, 2.41, 39.33], [-8.97, 6.84, 39.29], [-8.86, 7.69, 38.38], [-4.68, 0.93, 38.28], [-7.48, 4.39, 38.26], [-10.58, 4.56, 37.95], [-1.45, 4.06, 38.32], [-7.78, 0.54, 38.15], [-9.86, 0.22, 37.69], [-1.73, 0.58, 37.79], [-4.73, 4.69, 37.7], [-0.38, 3.87, 37.68], [-0.37, 3.01, 36.78], [-5.45, 6.46, 36.69], [-3.26, 2.68, 36.65], [-8.88, 2.68, 36.65], [-1.54, 0.07, 36.67], [-4.99, 5.29, 36.63], [-1.08, 6.65, 36.61], [-6.15, 2.36, 36.52], [-6.13, 1.48, 35.63], [-1.8, 0.67, 35.6], [-4.79, 4.78, 35.5], [-7.89, 5.13, 35.62], [-9.97, 4.83, 35.14], [-5.07, 1.3, 34.98], [-7.16, 0.81, 35.36], [-10.27, 0.97, 35.04], [-1.84, 4.43, 35.02], [-8.88, 5.41, 34.92], [-8.77, 6.26, 34.01], [-3.04, 2.95, 33.98], [-0.46, 6.55, 33.95], [-6.07, 6.55, 33.94], [-2.25, 3.93, 33.95], [-9.89, 1.43, 33.94], [-9.1, 2.41, 33.92], [-3.36, 6.84, 33.88], [-3.25, 7.69, 32.97], [-10.3, 0.93, 32.87], [-1.87, 4.39, 32.85], [-4.96, 4.54, 32.53], [-7.12, 4.4, 32.68], [-2.13, 0.38, 32.62], [-4.29, 0.4, 32.42], [-7.22, 7.74, 31.93], [-10.15, 4.37, 31.79], [-6.03, 3.92, 32.31], [-6.0, 2.81, 31.73], [-0.16, 6.12, 31.48], [-8.69, 2.32, 31.15], [-3.32, 2.71, 31.41], [-6.72, 7.62, 30.76], [-10.83, 5.1, 31.02], [-6.13, 6.57, 30.44], [-1.07, 2.02, 30.45], [-0.53, 1.0, 29.96], [-6.86, 0.82, 29.96], [-10.94, 4.81, 29.82], [-2.59, 4.64, 29.71], [-4.71, 4.2, 29.51], [-10.53, 0.82, 30.14], [-1.2, 0.19, 29.29], [-4.02, 0.99, 29.66], [-7.71, 3.77, 29.14], [-3.65, 4.69, 29.06], [-3.64, 5.23, 27.92], [-9.59, 2.85, 28.58], [-6.32, 5.4, 27.67], [-0.91, 5.35, 27.67], [-8.73, 3.7, 28.36], [-3.49, 1.22, 28.6], [-3.01, 2.28, 28.23], [-8.79, 6.58, 29.27], [-9.23, 7.21, 28.35], [-3.44, 0.2, 27.74], [-8.81, 4.5, 27.41], [-8.41, 0.46, 27.89], [-10.27, 7.07, 27.75]], "largest_force_eV_per_A": 0.179}, "notes_on_the_results": {"warnings": ["Alone, the slab of Si₃N₄ has states deep in its gap, as a face that isn't fully reconstructed does. Its bare levels, the dipole and the work may therefore be far from a real surface's, and so may the line-up where the crystals hardly bond.", "In the slab of SrN₂O₆, the elements' potentials have shifted from the bulk's by amounts that differ by 0.30 eV, and their mean places its edges.", "The joined cell has rearranged, moving an atom of Sr in SrN₂O₆ by 1.5 Å, and another search could end elsewhere.", "In the joined cell, through much of the slab of SrN₂O₆, some distances between neighbours have changed by about 0.3 Å beyond any strain, so it may no longer have the structure that is named."]}, "run_times": ["structure search with the learned potential PET-MAD and D3 (294 atoms): 1,673 s on 16 vCPUs (Intel Xeon).", "r²SCAN+rVV10 potentials and edges of a bulk crystal in our DFT code, 2 runs (28 to 36 atoms): 6 to 8 s each on 16 vCPUs (AMD EPYC).", "HSE06 band edges of a bulk crystal in our DFT code (28 atoms): 12 s on 16 vCPUs (AMD EPYC).", "HSE06 band edges of a bulk crystal in our DFT code (36 atoms): 16 s on 60 vCPUs (AMD EPYC).", "r²SCAN+rVV10 relaxation of a slab in our DFT code, 5 runs (126 to 294 atoms): 112 to 2,510 s each on 16 vCPUs (Intel Xeon).", "r²SCAN+rVV10 single point of a slab in our DFT code, 5 runs (126 to 294 atoms): 76 to 511 s each on 16 vCPUs (Intel Xeon)."]}